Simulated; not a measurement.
{"material": "R-3 Mo₃Te₄(01-12) on Pmn2₁ Ag₃PSe₄(110)", "family": "metals on semiconductors and insulators", "design": {"substrate": "Ag3PSe4", "film": "Mo3Te4", "fit": 1}, "method": "One abrupt interface between two stoichiometric slabs in vacuum, at 0 K, with the film strained to the substrate. Each crystal was relaxed beforehand in r²SCAN+rVV10 in VASP. The learned potential PET-MAD ranked its faces and endings, and with D3 chose the arrangement, and but for a ferromagnet set the film's thinning and inner displacements and each slab's far face, which DFT holds as they are. r²SCAN+rVV10 in our DFT code (PAW, 480 eV, dipole correction) relaxed up to 6 Å on each side of the interface, and the same atoms of each slab alone, for up to three pairs of endings. The values are those of the pair with the highest work of separation less what its two cuts cost in the potential. Band edges are those of the unstrained bulk crystals in HSE06, plus any spin–orbit shift from r²SCAN in VASP, lined up by the atoms' potentials in each slab's middle, and followed to the interface along any field there.", "check_against_measurements": {"summary": "The barriers were compared with published measurements on 249 pairs, whatever face was measured and with a pair's two barriers related by its measured gap, and were 0.45 eV off for electrons and 0.53 for holes (root mean square), with the largest misses on wide gaps. Their differences between two substrates under one metal beat predicting none, though for electrons only narrowly without the gaps of over 5 eV, but those between two metals on one substrate didn't: they were 0.44 eV off against 0.38, though 70% of those measured at 0.2 eV or more had the right sign. The works were compared with those of 62 pairs, mostly from liquid drops on ceramics or glass and then raised by 28% (the median by which the solid metals' calculated surface energies exceed their liquids' measured surface tensions), and were 0.76 J/m² too high on average, most of all on nitrides, SiC and diamond, and their differences were worse than predicting none (1.04 against 0.54 J/m²). The dipole is unchecked. Where two metals' barriers were calculated to differ by 0.65 eV or more, the measured difference was typically a third of that, so a ranking of metals is the calculation's, and may not hold in real contacts. The 25 electron barriers that were calculated at 0.6 eV or less, with 1.5 eV or more for holes, were 0.5 eV too low on average. About a fifth of the library was added after this comparison: most of its magnets, ordered alloys and semimetals, every crystal of over 24 atoms, and those with Pr, Nd or a noble gas. Eleven electron barriers with those metals, seven of them Cr's, were then 0.77 eV off, or 0.43 without Cr on BN, which was 2.2 eV too low. Three more were stopped unfinished.", "properties": {"electron barrier": {"bar": "missed, with an error in a change of substrate of 0.63 eV, against a bar of 0.40 and 1.31 for predicting no change", "least_change_taken_as_resolved": "0.65 eV"}, "hole barrier": {"bar": "missed, with an error in a change of substrate of 0.80 eV, against a bar of 0.40 and 1.71 for predicting no change", "least_change_taken_as_resolved": "0.8 eV"}}, "failed": {"a barrier's change between two metals on one substrate": "an error of 0.44 eV, against a bar of 0.40 and 0.38 for predicting no change", "work of separation": "an error in a change of 1.04 J/m², against a bar of 0.45 and 0.54 for predicting no change"}}, "known_limit": "Against measurements of liquid metals on crystals with a gap, this method's works of separation did worse than predicting no change. They are those of ideal, clean faces, and can be many times the measured ones, above all on diamond, SiC and nitrides.", "warnings": ["Nothing tests whether the two crystals would react, or whether this interface could be grown. Other faces, endings or oxygen contents can give very different values."], "substrate": {"formula": "Ag3PSe4", "space_group": "Pmn2_1", "lattice_lengths_A": [7.972, 7.166, 6.817], "face": "(110)", "cells_in_the_ending": 1, "outer_planes_before_relaxing": "AgSe, AgSe at 0.4 Å, Ag at 0.9 Å, Se at 1.4 Å", "hse06_gap_eV": 1.33, "spin_orbit_coupling_included": true, "bare_ionisation_energy_eV": 5.67, "bare_electron_affinity_eV": 4.34}, "film": {"formula": "Mo3Te4", "space_group": "R-3", "lattice_lengths_A": [10.278, 10.278, 11.773], "face": "(01-12)", "cells_in_the_ending": 1, "outer_planes_before_relaxing": "Te, Te at 0.4 Å, Mo at 1.2 Å, Mo at 1.8 Å", "bare_work_function_eV": 5.13}, "fit": "1 cell of Mo₃Te₄(01-12) on 1 of Ag₃PSe₄(110), with [01-1-1] along [001], in 73.1 Å² and 122 atoms; the film is strained by +4.3% and −4.2% in the plane and −0.6% along its normal", "values": {"electron_barrier_eV": 0.89, "hole_barrier_eV": 0.44, "work_of_separation_J_per_m2": 0.51, "shortest_distance_across_A": 2.66, "interface_dipole_eV": -0.11}, "standard_errors": {}, "definitions": {"electron_barrier_eV": "The substrate's conduction edge less the Fermi level.", "hole_barrier_eV": "The Fermi level less the substrate's valence edge.", "work_of_separation_J_per_m2": "The energy to part the interface into two relaxed slabs, with the film still strained.", "shortest_distance_across_A": "The shortest distance between an atom of the substrate and one of the film.", "interface_dipole_eV": "How far joining raises the film's levels against the substrate's, from where a common vacuum level puts them."}, "search": ["the learned potential PET-MAD, with D3's dispersion, relaxed 32 placings, and has a work of separation of 0.56 J/m² for this one", "Ag₃PSe₄ ends, before relaxing and in one cell of its face, in AgSe, AgSe at 0.4 Å, Ag at 0.9 Å, Se at 1.4 Å", "Mo₃Te₄ ends, before relaxing and in one cell of its face, in Te, Te at 0.4 Å, Mo at 1.2 Å, Mo at 1.8 Å"], "other_endings": [], "bonding": "shortest distance across 2.66 Å (Mo–Se, the film's atom first); contacts within 1.17 times their covalent radii and 0.7 Å of both atoms' shortest: Mo–Se 1.4 per nm² at 2.66 Å, Te–Ag 2.7 per nm² at 2.75–3.06 Å, Mo–Ag 1.4 per nm² at 3.19 Å", "structure": {"cell_A": [[6.817, 0.0, 0.0], [0.0, 10.719, 0.0], [0.0, 0.0, 56.0]], "symbols": "Ag Se Ag Se Ag Se P Se Se P Se Ag Ag Se Se Ag Ag Se Ag Se Ag Se P Se Se P Se Ag Ag Se Se Ag Ag Se Ag Se Ag Se P Se Se P Se Ag Ag Se Se Ag Ag Se Ag Se Ag Se P Se Se P Se Ag Se Ag Se Ag Ag Se Ag Se Ag Se P Se Se P Se Ag Ag Se Se Ag Te Te Mo Mo Te Te Mo Mo Te Te Mo Mo Te Te Te Te Mo Mo Te Te Mo Mo Te Te Mo Mo Te Te Te Te Mo Mo Te Te Mo Mo Te Te Mo Mo Te Te", "substrate_atoms": 80, "positions_from_the_learned_potential_A": [[2.9, 6.31, 8.09], [0.47, 5.77, 7.34], [6.38, 7.87, 8.51], [3.99, 8.66, 7.85], [2.72, 2.29, 9.76], [0.54, 2.45, 8.4], [6.55, 4.45, 8.94], [4.33, 4.18, 8.69], [1.1, 9.4, 9.92], [3.3, 9.14, 9.89], [4.27, 0.36, 10.42], [0.04, 1.09, 10.49], [3.01, 5.15, 10.79], [0.38, 5.08, 11.01], [4.01, 7.59, 11.34], [6.68, 7.7, 11.53], [3.41, 1.38, 12.69], [0.72, 1.13, 12.97], [6.42, 3.47, 13.07], [3.88, 3.96, 13.07], [3.01, 8.35, 13.6], [0.47, 8.4, 14.09], [6.6, 10.5, 14.47], [4.38, 10.47, 14.5], [0.98, 4.59, 15.08], [3.2, 4.56, 15.11], [3.88, 6.66, 15.49], [6.42, 6.71, 15.98], [3.01, 0.87, 16.52], [0.47, 0.38, 16.52], [4.13, 3.21, 16.61], [6.81, 2.96, 16.89], [3.41, 7.31, 18.02], [0.72, 7.06, 18.3], [6.42, 9.4, 18.4], [3.88, 9.89, 18.4], [3.01, 3.56, 18.93], [0.47, 3.61, 19.42], [6.6, 5.71, 19.8], [4.38, 5.68, 19.83], [0.98, 10.52, 20.41], [3.2, 10.49, 20.44], [3.88, 1.87, 20.82], [6.42, 1.92, 21.31], [3.01, 6.8, 21.85], [0.47, 6.31, 21.85], [4.13, 9.14, 21.94], [6.81, 8.89, 22.22], [3.41, 2.52, 23.35], [0.72, 2.27, 23.63], [6.42, 4.61, 23.73], [3.88, 5.1, 23.73], [3.01, 9.49, 24.26], [0.47, 9.54, 24.75], [6.6, 0.92, 25.13], [4.38, 0.89, 25.16], [0.98, 5.73, 25.74], [3.2, 5.7, 25.77], [3.88, 7.8, 26.15], [6.42, 7.85, 26.64], [0.47, 1.52, 27.18], [3.01, 2.01, 27.18], [4.13, 4.35, 27.27], [6.81, 4.1, 27.55], [3.77, 8.82, 28.69], [1.04, 8.14, 28.8], [6.54, 10.34, 29.04], [4.1, 0.59, 29.16], [3.18, 4.47, 29.74], [0.6, 4.7, 30.1], [0.04, 6.83, 30.29], [4.66, 6.77, 29.98], [1.04, 1.22, 30.87], [3.26, 1.04, 31.22], [4.0, 3.04, 31.83], [6.48, 2.81, 32.47], [3.38, 8.15, 31.77], [0.75, 7.79, 32.24], [3.88, 10.42, 32.86], [6.36, 10.14, 32.11], [0.63, 5.74, 48.66], [3.84, 7.16, 48.26], [5.18, 4.94, 47.41], [6.14, 7.25, 46.81], [6.31, 2.59, 46.59], [2.93, 3.77, 46.4], [0.52, 5.11, 45.93], [3.87, 6.34, 45.59], [1.48, 7.73, 45.23], [4.85, 9.04, 45.17], [5.13, 4.2, 44.71], [6.02, 6.66, 44.12], [1.01, 0.46, 43.86], [4.15, 1.79, 43.48], [0.66, 4.42, 43.26], [3.8, 5.75, 42.88], [5.57, 10.28, 42.67], [6.5, 1.99, 42.03], [6.75, 7.88, 41.7], [3.32, 9.21, 41.62], [0.9, 10.49, 41.17], [4.26, 1.06, 40.82], [1.84, 2.34, 40.38], [5.22, 3.67, 40.29], [5.48, 9.56, 39.97], [6.4, 1.28, 39.32], [1.33, 5.8, 39.13], [4.49, 7.11, 38.78], [1.01, 9.76, 38.52], [4.16, 0.37, 38.13], [5.92, 4.88, 37.86], [6.81, 7.37, 37.31], [0.26, 2.51, 36.8], [3.64, 3.83, 36.77], [1.24, 5.2, 36.43], [4.6, 6.47, 36.12], [2.18, 7.78, 35.67], [5.63, 9.01, 35.49], [5.79, 4.32, 35.18], [6.77, 6.66, 34.56], [1.37, 4.44, 33.79], [4.42, 5.94, 33.45]], "relaxed_positions_A": [[2.9, 6.31, 8.09], [0.47, 5.77, 7.34], [6.38, 7.87, 8.51], [3.99, 8.66, 7.85], [2.72, 2.29, 9.76], [0.54, 2.45, 8.4], [6.55, 4.45, 8.94], [4.33, 4.18, 8.69], [1.1, 9.4, 9.92], [3.3, 9.14, 9.89], [4.27, 0.36, 10.42], [0.04, 1.09, 10.49], [3.01, 5.15, 10.79], [0.38, 5.08, 11.01], [4.01, 7.59, 11.34], [6.68, 7.7, 11.53], [3.41, 1.38, 12.69], [0.72, 1.13, 12.97], [6.42, 3.47, 13.07], [3.88, 3.96, 13.07], [3.01, 8.35, 13.6], [0.47, 8.4, 14.09], [6.6, 10.5, 14.47], [4.38, 10.47, 14.5], [0.98, 4.59, 15.08], [3.2, 4.56, 15.11], [3.88, 6.66, 15.49], [6.42, 6.71, 15.98], [3.01, 0.87, 16.52], [0.47, 0.38, 16.52], [4.13, 3.21, 16.61], [6.81, 2.96, 16.89], [3.41, 7.31, 18.02], [0.72, 7.06, 18.3], [6.42, 9.4, 18.4], [3.88, 9.89, 18.4], [3.01, 3.56, 18.93], [0.47, 3.61, 19.42], [6.6, 5.71, 19.8], [4.38, 5.68, 19.83], [0.98, 10.52, 20.41], [3.2, 10.49, 20.44], [3.88, 1.87, 20.82], [6.42, 1.92, 21.31], [3.01, 6.8, 21.85], [0.47, 6.31, 21.85], [4.13, 9.14, 21.94], [6.81, 8.89, 22.22], [3.41, 2.52, 23.35], [0.72, 2.27, 23.63], [6.42, 4.61, 23.73], [3.88, 5.1, 23.73], [3.01, 9.49, 24.26], [0.47, 9.54, 24.75], [6.6, 0.92, 25.13], [4.38, 0.89, 25.16], [0.98, 5.73, 25.74], [3.2, 5.7, 25.77], [3.88, 7.8, 26.15], [6.42, 7.85, 26.64], [0.47, 1.52, 27.18], [3.01, 2.01, 27.18], [4.13, 4.35, 27.27], [6.81, 4.1, 27.55], [3.72, 8.78, 28.61], [1.0, 8.11, 28.85], [6.52, 10.32, 28.94], [4.07, 0.53, 29.11], [3.12, 4.47, 29.74], [0.54, 4.7, 30.14], [-0.05, 6.83, 30.34], [4.57, 6.77, 30.02], [1.02, 1.26, 30.81], [3.23, 0.99, 31.16], [3.98, 2.97, 31.76], [6.45, 2.74, 32.53], [3.21, 8.04, 31.84], [0.61, 7.83, 32.31], [3.85, 10.36, 32.8], [6.31, 10.21, 31.96], [0.8, 5.68, 48.72], [4.01, 7.1, 48.32], [5.35, 4.87, 47.47], [6.31, 7.19, 46.86], [6.49, 2.53, 46.64], [3.1, 3.71, 46.45], [0.69, 5.04, 45.99], [4.05, 6.28, 45.65], [1.65, 7.66, 45.28], [5.02, 8.98, 45.22], [5.31, 4.13, 44.76], [6.19, 6.6, 44.17], [1.18, 0.4, 43.91], [4.32, 1.73, 43.53], [0.83, 4.36, 43.32], [3.97, 5.69, 42.93], [5.74, 10.21, 42.72], [6.68, 1.93, 42.08], [6.93, 7.82, 41.76], [3.49, 9.15, 41.67], [1.07, 10.43, 41.22], [4.43, 1.0, 40.88], [2.01, 2.28, 40.43], [5.39, 3.61, 40.35], [5.65, 9.5, 40.02], [6.58, 1.22, 39.38], [1.37, 5.78, 39.13], [4.53, 7.06, 38.86], [1.15, 9.72, 38.53], [4.32, 0.31, 38.2], [5.93, 4.88, 37.9], [6.79, 7.36, 37.35], [0.33, 2.54, 36.85], [3.68, 3.77, 36.79], [1.31, 5.2, 36.45], [4.59, 6.42, 36.17], [2.21, 7.72, 35.68], [5.57, 8.97, 35.54], [5.84, 4.28, 35.25], [6.74, 6.69, 34.62], [1.35, 4.47, 33.79], [4.45, 5.78, 33.49]], "largest_force_eV_per_A": 0.03}, "run_times": ["structure search with the learned potential PET-MAD and D3 (122 atoms): 287 s on 16 vCPUs (AMD EPYC).", "r²SCAN+rVV10 potentials and edges of a bulk crystal in our DFT code (16 atoms): 12 s on 16 vCPUs (AMD EPYC).", "HSE06 band edges of a bulk crystal in our DFT code (16 atoms): 16 s on 16 vCPUs (AMD EPYC).", "r²SCAN+rVV10 relaxation of a slab in our DFT code, 3 runs (42 to 122 atoms): 120 to 1,025 s each on 16 vCPUs (AMD EPYC, Intel Xeon).", "r²SCAN+rVV10 single point of a slab in our DFT code (122 atoms): 425 s on 60 vCPUs (AMD EPYC).", "r²SCAN+rVV10 single point of a slab in our DFT code, 2 runs (42 to 80 atoms): 48 to 136 s each on 16 vCPUs (AMD EPYC)."]}